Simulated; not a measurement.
{"series": "Wet etching by HF with acetic acid, with 3 further water molecules: Ge(SiH₃)–SiH₃, with H or OH on the centre", "what_changes": "the number of OH groups on the centre", "about": "These values are gathered from the members' own records, and the series may have further members that aren't given here. A pair of members is compared in the methods that have both. The methods disagree on it if two put it in opposite orders, each by more than any stated margin, and it's otherwise too close to tell if one is within that margin. Signs are counted likewise. A percentage is null where the mean size is within the margin. Agreement between methods doesn't show that they're right.", "quantities": [{"quantity": "the free-energy barrier at 25 °C, in kJ/mol, as the largest rise from the separate reactants, their complex or an intermediate", "methods_and_checks": ["Each cluster is a free molecule, whose name gives the bond that breaks after a dash, or as atoms 1 and 2 of its SMILES, and one step's rate isn't a film's etch rate. The functionals' values are def2-TZVPD single points by PySCF 2.15.1, in SMD water unless another continuum is named, on B3LYP-D4's structures, which a learned potential proposed, and with B3LYP-D4's vibrations. Any CCSD(T) is Psi4 1.11's DLPNO, with MP2's correction to the basis limit and ωB97M-V's solvation. The separate reactants are the cluster alone, and the etchant with its waters, each at 1 mol/L but for water, which is pure. Every method's barrier is along the path whose top is the lowest found by ωB97M-V, though it may start from a minimum beside that path, and every method's highest free energy is on that same path, which needn't be the lowest by the other methods. These calculations missed their check against measurements. ωB97M-V's barriers are 13 kJ/mol (17%) off on average for molecules in water, and order 49 of 53 clearly different pairs rightly, but its differences are about as far off as the measured ones are large. Against films' etch rates it's 27 kJ/mol (30%) off for Si, Ge and their compounds, and 44 (54%) too low for metals' oxides. It orders only 24 of 35 clear pairs of films rightly, and wrongly makes nitride faster than silica in dilute HF, and Ge slower than Si in H₂O₂.", "The etchant's parts start together, and the cost of bringing them together from a dilute bath is left out."], "members": [{"member": "GeH₂(SiH₃)–SiH₃", "note": "Direct. Its zero leaves out the coming together of C₂H₄O₂ and HF from a dilute bath, whose free energy is +5 kJ/mol by ωB97M-V at 1 mol/L, from three waters round each.", "ωB97M-V": 167.1, "PBE0-D3(BJ)": 167.2, "r²SCAN-D4": 161.4, "LC-ωPBE-D3(BJ)": 173.4, "ωB97M-V in C-PCM": 181.1}, {"member": "Ge(SiH₃)(OH)₂–SiH₃", "note": "Associative. Its zero leaves out the coming together of C₂H₄O₂ and HF from a dilute bath, whose free energy is +5 kJ/mol by ωB97M-V at 1 mol/L, from three waters round each.", "ωB97M-V": 140.1, "PBE0-D3(BJ)": 139.8, "r²SCAN-D4": 131.9, "LC-ωPBE-D3(BJ)": 150.0, "ωB97M-V in C-PCM": 154.0}], "agreement": {"margin": 4.0, "all methods": {"on_each_member's_sign": {"agree": 2, "disagree": 0}, "on_each_pair's_order": {"agree": 1, "disagree": 0}}, "PBE0-D3(BJ) against ωB97M-V": {"on_each_member's_sign": {"agree": 2, "disagree": 0}, "on_each_pair's_order": {"agree": 1, "disagree": 0}, "mean_difference": -0.1, "mean_absolute_difference_as_percent_of_the_mean_size": 0.1, "mean_absolute_difference_in_changes_between_members_as_percent_of_their_mean_size": 1.5}, "r²SCAN-D4 against ωB97M-V": {"on_each_member's_sign": {"agree": 2, "disagree": 0}, "on_each_pair's_order": {"agree": 1, "disagree": 0}, "mean_difference": -6.95, "mean_absolute_difference_as_percent_of_the_mean_size": 4.5, "mean_absolute_difference_in_changes_between_members_as_percent_of_their_mean_size": 9.3}, "LC-ωPBE-D3(BJ) against ωB97M-V": {"on_each_member's_sign": {"agree": 2, "disagree": 0}, "on_each_pair's_order": {"agree": 1, "disagree": 0}, "mean_difference": 8.1, "mean_absolute_difference_as_percent_of_the_mean_size": 5.3, "mean_absolute_difference_in_changes_between_members_as_percent_of_their_mean_size": 13.3}, "ωB97M-V in C-PCM against ωB97M-V": {"on_each_member's_sign": {"agree": 2, "disagree": 0}, "on_each_pair's_order": {"agree": 1, "disagree": 0}, "mean_difference": 14.0, "mean_absolute_difference_as_percent_of_the_mean_size": 9.1, "mean_absolute_difference_in_changes_between_members_as_percent_of_their_mean_size": 0.4}}}, {"quantity": "the path's highest free energy above the separate reactants at 25 °C, in kJ/mol", "methods_and_checks": ["Each cluster is a free molecule, whose name gives the bond that breaks after a dash, or as atoms 1 and 2 of its SMILES, and one step's rate isn't a film's etch rate. The functionals' values are def2-TZVPD single points by PySCF 2.15.1, in SMD water unless another continuum is named, on B3LYP-D4's structures, which a learned potential proposed, and with B3LYP-D4's vibrations. Any CCSD(T) is Psi4 1.11's DLPNO, with MP2's correction to the basis limit and ωB97M-V's solvation. The separate reactants are the cluster alone, and the etchant with its waters, each at 1 mol/L but for water, which is pure. Every method's barrier is along the path whose top is the lowest found by ωB97M-V, though it may start from a minimum beside that path, and every method's highest free energy is on that same path, which needn't be the lowest by the other methods. These calculations missed their check against measurements. ωB97M-V's barriers are 13 kJ/mol (17%) off on average for molecules in water, and order 49 of 53 clearly different pairs rightly, but its differences are about as far off as the measured ones are large. Against films' etch rates it's 27 kJ/mol (30%) off for Si, Ge and their compounds, and 44 (54%) too low for metals' oxides. It orders only 24 of 35 clear pairs of films rightly, and wrongly makes nitride faster than silica in dilute HF, and Ge slower than Si in H₂O₂.", "The etchant's parts start together, and the cost of bringing them together from a dilute bath is left out."], "members": [{"member": "GeH₂(SiH₃)–SiH₃", "ωB97M-V": 167.1, "PBE0-D3(BJ)": 167.2, "r²SCAN-D4": 161.4, "LC-ωPBE-D3(BJ)": 173.4, "ωB97M-V in C-PCM": 181.1}, {"member": "Ge(SiH₃)(OH)₂–SiH₃", "ωB97M-V": 140.1, "PBE0-D3(BJ)": 139.8, "r²SCAN-D4": 131.9, "LC-ωPBE-D3(BJ)": 150.0, "ωB97M-V in C-PCM": 154.0}], "agreement": {"margin": 4.0, "all methods": {"on_each_member's_sign": {"agree": 2, "disagree": 0}, "on_each_pair's_order": {"agree": 1, "disagree": 0}}, "PBE0-D3(BJ) against ωB97M-V": {"on_each_member's_sign": {"agree": 2, "disagree": 0}, "on_each_pair's_order": {"agree": 1, "disagree": 0}, "mean_difference": -0.1, "mean_absolute_difference_as_percent_of_the_mean_size": 0.1, "mean_absolute_difference_in_changes_between_members_as_percent_of_their_mean_size": 1.5}, "r²SCAN-D4 against ωB97M-V": {"on_each_member's_sign": {"agree": 2, "disagree": 0}, "on_each_pair's_order": {"agree": 1, "disagree": 0}, "mean_difference": -6.95, "mean_absolute_difference_as_percent_of_the_mean_size": 4.5, "mean_absolute_difference_in_changes_between_members_as_percent_of_their_mean_size": 9.3}, "LC-ωPBE-D3(BJ) against ωB97M-V": {"on_each_member's_sign": {"agree": 2, "disagree": 0}, "on_each_pair's_order": {"agree": 1, "disagree": 0}, "mean_difference": 8.1, "mean_absolute_difference_as_percent_of_the_mean_size": 5.3, "mean_absolute_difference_in_changes_between_members_as_percent_of_their_mean_size": 13.3}, "ωB97M-V in C-PCM against ωB97M-V": {"on_each_member's_sign": {"agree": 2, "disagree": 0}, "on_each_pair's_order": {"agree": 1, "disagree": 0}, "mean_difference": 14.0, "mean_absolute_difference_as_percent_of_the_mean_size": 9.1, "mean_absolute_difference_in_changes_between_members_as_percent_of_their_mean_size": 0.4}}}]}